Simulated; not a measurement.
{"formula": "Fr2RbTaTe4", "space_group": "I-42m", "property": "Bader charges", "method": {"name": "r²SCAN+rVV10, with Bader's analysis of the density", "program": "our DFT code", "known_error": "In our tests on over 100 crystals, our DFT code's and VASP's mean charges of an element differed by 0.01 e in the median, and by about 0.3 e at most, in perchlorates, where our DFT code's match a calculation with all the electrons."}, "notes": ["A Bader charge is not an oxidation state: in a salt it's usually smaller, and in an alloy it also counts how the atoms share the space.", "Our own script averages the atoms' charges, and gives any maximum of the density on a bond between two like atoms of a non-metal or metalloid to those atoms.", "The values leave out spin–orbit coupling.", "The remaining notes are on the crystal's structure and ground state.", "Nearly all the compounds of Fr from which the hull is built are copies of like elements' compounds, so a missing competing phase is likelier than usual.", "The gap in r²SCAN+rVV10 is typically 20 to 30% too narrow, by our tests.", "With spin–orbit coupling a gap in r²SCAN+rVV10 is usually too narrow, so it needn't be nearer the real one than the gap without."], "structure": {"cell": {"a": 9.261, "c": 8.704}, "sites": [["Fr", "4c", 0, 0.5, 0], ["Rb", "2a", 0, 0, 0], ["Ta", "2b", 0, 0, 0.5], ["Te", "8i", 0.1634, 0.1634, 0.3257]], "relaxed_in": "r²SCAN+rVV10", "starting_structure": "a guess, made by putting other elements into another crystal's structure, with its cell estimated from like compounds, by learned potentials and a fit to DFT's volumes"}, "values": {"mean_charges_e": {"Fr": 0.77, "Rb": 0.8, "Ta": 1.48, "Te": -0.96}, "mean_basin_volumes_Å3": {"Fr": 45.9, "Rb": 32.4, "Ta": 19.2, "Te": 57.5}}, "ground_state": {"method": "r²SCAN+rVV10", "program": "our DFT code", "energy_above_hull_meV_per_atom": 13, "magnetic_order": "none"}, "run_times": {"this_property": ["Our DFT code, r²SCAN+rVV10 single point with Bader charges (8 atoms, 5×5×5 k-mesh): 62 s on 4 vCPUs (Intel Xeon)."]}}